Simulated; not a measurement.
{"property": "energy of slip along a plane", "host": "In", "host_structure": "body-centred tetragonal", "slip": "slip by 1/2[1 1 -1] on (0 1 1)", "series": ["The slip by 1/2[1 1 -1] on (0 1 1) in body-centred tetragonal crystals", "Slip in body-centred tetragonal In"], "definition": "It's the generalised stacking-fault energy: the excess over the perfect crystal, for each unit of area, as the crystal above a plane slips on that below. Its highest value is the unstable fault energy, and isn't a dislocation's Peierls barrier. On the straight path the atoms and the cell relax only along the normal. On the free path they also relax sideways, at right angles to the vector. No atom relaxes along the vector, and the plane keeps its smallest cell, so a lower route may exist. This slip was chosen for its wide gap and short vector, and needn't be one that the crystal uses.", "method": "r²SCAN, with plane waves and PAW, in a leaning periodic cell of 8 atoms with no vacuum, and one slip plane in its 22 Å. The learned potential PET-MAD mapped 143 shifts, up to 1.2 Å to either side of the straight path. Its lowest route gave the free path's starts. The plane waves faded out smoothly about a cutoff of 360 eV, with Gaussian smearing of 0.2 eV, and energies are taken to zero width. It was relaxed on 27×25×4 (generalised) k-points, and its energy is on 37×36×6 (generalised). The DFT code's search for lower electronic states ran on each final structure, on the coarser mesh, and included magnetic ones. PBEsol, RPBE and LDA repeated the highest points as single points on r²SCAN's structures, at 300, 300 and 300 eV. The structures were scaled by 0.991 for PBEsol, 1.031 for RPBE and 0.978 for LDA, which brings the pure host to that functional's own volume. There is no spin–orbit coupling, and no vibration or temperature. Neighbours are listed out to 3.95 Å, or to 1.22 times the nearest one's distance if that is more.", "known_errors": "The energy of slip hasn't been checked against measurements. Cells half as long again moved six curves' tops by 0.3% on average. A search on a wider grid, with about four times the points, found no lower unbroken path for any of 20 curves drawn at random.", "doubts": ["Some of these results are doubtful; see the notes after them."], "geometry_r2SCAN": {"vector_in_the_printed_cells_ang": [-1.617, -2.988, 0.0], "its_length_ang": 3.398, "gap_between_the_atomic_planes_ang": 2.72}, "straight_path": {"highest_energy_mJ_per_m2": {"r2SCAN": 44.9, "PBEsol": 81.1, "RPBE": 63.0, "LDA": 74.2}, "agreement": "The methods agree on the sign. They span 36.2, or 55% of their mean size.", "its_share_of_the_vector": 0.4, "steepest_slope_r2SCAN_GPa": 0.61, "curve_r2SCAN": {"share_of_the_vector": [0.083, 0.167, 0.25, 0.333, 0.4, 0.417, 0.5, 0.583, 0.667, 0.75, 0.833, 0.917], "energy_mJ_per_m2": [6.4, 22.4, 36.3, 43.5, 44.9, 44.8, 42.3, 37.7, 31.5, 24.0, 14.6, 4.6], "restoring_stress_GPa": [0.46, 0.61, 0.36, 0.11, -0.01, -0.03, -0.13, -0.18, -0.23, -0.26, -0.34, -0.34], "expansion_along_the_normal_ang": [0.0, 0.03, 0.1, 0.16, 0.18, 0.19, 0.2, 0.2, 0.17, 0.14, 0.08, 0.02], "shortest_distance_across_the_plane_ang": ["In–In 3.25", "In–In 3.16", "In–In 3.12", "In–In 3.10", "In–In 3.08", "In–In 3.08", "In–In 3.07", "In–In 3.07", "In–In 3.07", "In–In 3.08", "In–In 3.10", "In–In 3.14"]}, "at_the_highest_point_r2SCAN": {"on_the_coarser_mesh_mJ_per_m2": 47.6, "nearest_inequivalent_atoms": [{"element": "In", "height_ang": -4.17, "neighbours_ang": "1 In at 3.226, 3 In at 3.236, 2 In at 3.389, 6 In at 3.398", "bader_charge_e": 0.0}, {"element": "In", "height_ang": -1.46, "neighbours_ang": "1 In at 3.081, 1 In at 3.226, 2 In at 3.235, 2 In at 3.389, 4 In at 3.398, 1 In at 3.699", "bader_charge_e": 0.0}], "cell_ang": [[3.235, 0.0, 0.0], [1.617, 2.988, 0.0], [0.97, -0.263, 21.944]], "atoms_ang": ["In 1.617 1.237 1.268", "In 3.235 2.474 3.986", "In 3.235 0.723 6.708", "In 1.617 1.960 9.418", "In 2.588 2.002 12.342", "In 2.588 0.251 15.051", "In 4.205 1.488 17.773", "In 2.588 2.725 20.491"]}}, "free_path": {"highest_energy_mJ_per_m2": {"r2SCAN": 46.5, "PBEsol": 70.7, "RPBE": 52.7, "LDA": 67.0}, "agreement": "The methods agree on the sign. They span 24.2, or 41% of their mean size.", "its_share_of_the_vector": 0.42, "curve_r2SCAN": {"share_of_the_vector": [0.083, 0.167, 0.25, 0.333, 0.417, 0.5, 0.583, 0.667, 0.75, 0.833, 0.917], "energy_mJ_per_m2": [6.4, 20.6, 33.1, 41.9, 46.5, 31.7, 25.3, 21.3, 21.1, 14.0, 4.6], "restoring_stress_GPa": [0.46, 0.47, 0.37, 0.25, 0.09, -0.27, -0.18, -0.08, -0.16, -0.33, -0.3], "expansion_along_the_normal_ang": [-0.01, 0.04, 0.09, 0.13, 0.17, 0.25, 0.24, 0.22, 0.16, 0.08, 0.02], "move_to_the_side_ang": [0.01, 0.13, 0.24, 0.22, -0.02, -0.62, -0.51, -0.42, -0.27, -0.08, -0.02], "shortest_distance_across_the_plane_ang": ["In–In 3.25", "In–In 3.21", "In–In 3.17", "In–In 3.14", "In–In 3.12", "In–In 3.04", "In–In 3.03", "In–In 3.04", "In–In 3.07", "In–In 3.10", "In–In 3.14"]}, "at_the_highest_point_r2SCAN": {"on_the_coarser_mesh_mJ_per_m2": 49.2, "nearest_inequivalent_atoms": [{"element": "In", "height_ang": -4.16, "neighbours_ang": "1 In at 3.200, 2 In at 3.235, 1 In at 3.254, 1 In at 3.358, 1 In at 3.365, 4 In at 3.398, 1 In at 3.416, 1 In at 3.527", "bader_charge_e": 0.0}, {"element": "In", "height_ang": -1.43, "neighbours_ang": "1 In at 3.121, 1 In at 3.200, 2 In at 3.235, 1 In at 3.365, 4 In at 3.398, 1 In at 3.500, 1 In at 3.527", "bader_charge_e": 0.0}, {"element": "In", "height_ang": 1.43, "neighbours_ang": "1 In at 3.121, 1 In at 3.194, 2 In at 3.235, 1 In at 3.359, 4 In at 3.398, 1 In at 3.500, 1 In at 3.552", "bader_charge_e": 0.0}, {"element": "In", "height_ang": 4.17, "neighbours_ang": "1 In at 3.194, 2 In at 3.235, 1 In at 3.251, 2 In at 3.359, 4 In at 3.398, 1 In at 3.414, 1 In at 3.552", "bader_charge_e": 0.0}], "cell_ang": [[3.235, 0.0, 0.0], [1.617, 2.988, 0.0], [0.927, -0.304, 21.928]], "atoms_ang": ["In 1.831 1.122 1.269", "In 3.417 2.376 3.989", "In 3.478 0.591 6.710", "In 4.922 1.922 9.442", "In 2.917 1.759 12.306", "In 2.711 0.120 15.039", "In 4.384 1.327 17.759", "In 2.738 2.579 20.478"]}}, "perfect_crystal_r2SCAN": {"space_group": "I4/mmm (139)", "unstrained_cell_to_which_the_indices_refer": {"a_ang": 3.235, "b_ang": 3.235, "c_ang": 5.025, "alpha": 90.0, "beta": 90.0, "gamma": 90.0}, "bulk_modulus_at_fixed_shape_and_sites_GPa": 42, "atoms": [{"element": "In", "neighbours_ang": "4 In at 3.235, 8 In at 3.398", "bader_charge_e": 0.0}]}, "notes_on_the_results": {"doubts": ["The free path has a cusp or a jump between two of its points, so its true top may lie between them."]}, "run_times": ["r²SCAN relaxation of the perfect crystal, in the DFT code (1 atoms): 24 s on 8 vCPUs (AMD EPYC).", "a search of paths of slip on the learned potential PET-MAD (5 atoms): 24 s on 16 vCPUs (AMD EPYC).", "r²SCAN single points of the perfect crystal, in the DFT code, in which at least one calculation stopped for want of memory (8 atoms): 462 s on 8 vCPUs (AMD EPYC 9755).", "r²SCAN relaxations and single points along a slip, in the DFT code, in which at least one calculation stopped for want of memory, 4 runs (8 atoms): 725 to 14,146 s each on 16 vCPUs (AMD EPYC 9755).", "PBEsol search for the perfect crystal's volume, in the DFT code (1 atoms): 19 s on 8 vCPUs (Intel Xeon).", "PBEsol single points on r²SCAN's structures, in the DFT code (8 atoms): 32 s on one H100.", "RPBE search for the perfect crystal's volume, in the DFT code (1 atoms): 28 s on 8 vCPUs (Intel Xeon).", "RPBE single points on r²SCAN's structures, in the DFT code (8 atoms): 35 s on one H100.", "LDA search for the perfect crystal's volume, in the DFT code (1 atoms): 16 s on 8 vCPUs (Intel Xeon).", "LDA single points on r²SCAN's structures, in the DFT code (8 atoms): 31 s on one H100."]}